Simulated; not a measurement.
{"series": "Pairs of B on a site of Si with a defect on a site of O in orthorhombic Si2N2O, at the charge +1", "what_changes": "the partner", "about": "These values are gathered from the members' own records, and the series may have further members that aren't given here. A pair of members is compared in the methods that have both. The methods disagree on it if two put it in opposite orders, each by more than any stated margin, and it's otherwise too close to tell if one is within that margin. Signs are counted likewise. A percentage is null where the mean size is within the margin. Agreement between methods doesn't show that they're right.", "quantities": [{"quantity": "the relaxation volume with the Fermi level tied to the conduction band's edge, in Å³", "methods_and_checks": ["Plane-wave PAW DFT, from supercells' stresses, with each method on its own lattice. Against measurements, and as a share of their mean size, HSE06 missed the volumes of 12 dopants in Si, Ge, GaAs and diamond by 20% on average, the pressure shifts of 16 levels in Si, Ge, GaAs and InP by 19%, and the traceless dipoles of 6 defects in Si and diamond by 26%, with every clear sign right. Most of those levels' shifts are largely the band's own. No other host was checked, and so no oxide or nitride."], "members": [{"member": "N on a site of O", "HSE06": 7.2, "DD-r²SCAN": 7.6, "r²SCAN": 7.7}, {"member": "a vacancy of O", "HSE06": 5.8, "DD-r²SCAN": 6.7, "r²SCAN": 6.8}], "agreement": {"margin": 0.7, "all methods": {"on_each_member's_sign": {"agree": 2, "disagree": 0}, "on_each_pair's_order": {"agree": 1, "disagree": 0}}, "DD-r²SCAN against HSE06": {"on_each_member's_sign": {"agree": 2, "disagree": 0}, "on_each_pair's_order": {"agree": 1, "disagree": 0}, "mean_difference": 0.65, "mean_absolute_difference_as_percent_of_the_mean_size": 10.0, "mean_absolute_difference_in_changes_between_members_as_percent_of_their_mean_size": 35.7}, "r²SCAN against HSE06": {"on_each_member's_sign": {"agree": 2, "disagree": 0}, "on_each_pair's_order": {"agree": 1, "disagree": 0}, "mean_difference": 0.75, "mean_absolute_difference_as_percent_of_the_mean_size": 11.5, "mean_absolute_difference_in_changes_between_members_as_percent_of_their_mean_size": 35.7}}}]}